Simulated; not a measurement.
{"reaction": "HfI4 + Si(CH3)(OSiH3)3 → Hf(CH3)I3 + SiI(OSiH3)3", "site": "Si(CH3)(OSiH3)3 stands for a methyl. The surface is a low-k SiOCH.", "what": "Exchange. It breaks Hf–I and Si–C, and makes Hf–C and Si–I.", "about": "In area-selective deposition, unwanted growth often starts at a few sites or flaws of the surface that should stay bare. This is one first reaction at such a site, of a precursor, a fragment of one, an inhibitor, a co-reactant or a by-product. The second reactant is a small molecule that stands for one site of a surface, and its other groups only cap the bonds that would go on into the solid. It's free in the gas, so it lacks the solid's stiffness, crowding and neighbouring sites, and a cap that bends round and binds can set a value or a trend. Each molecule is taken as a monomer, though some dimerise, as many of Al's do. The entropies and rates are those of two free molecules, so they don't give a chance of sticking to a surface. The reaction was listed by rule, so the same pair may react faster in another way, and its molecules may never have been made. A complex may be held by a cap, and needn't be the lowest. Formulas show which atoms were joined at the start, and no multiple bonds.", "method": {"program": "PySCF 2.15.1, in Gaussian basis sets with density fitting. Elements beyond Kr have scalar-relativistic core potentials, and lighter ones no relativity.", "search": "The learned potential OrbMol-v2 searched each molecule's shapes, conformers and spins. It sought the path from random guesses with the bonds half made, and by drawing the free molecules together, and followed each saddle down on both sides. Isomers of one complex are taken to interconvert freely.", "structures": "The lowest few forms of each molecule and the lowest path's saddles were relaxed in ωB97X-D3(BJ), in def2-TZVP with def2-SVP on C and H. So were that path's intermediates, and the reactants' complex and the deepest one where the potential binds them by over 34 kJ/mol, in one whole spin. That functional also gave the harmonic vibrations (by finite differences), the dipoles, the Mayer bond orders and the Hirshfeld charges, whose free atoms are spherical, spin-restricted Hartree–Fock ones.", "energies": "Single points on those structures in def2-TZVPD, with no counterpoise correction. ωB97M-V is the main method, and each molecule has the spin that is lowest in it. Open shells are unrestricted, and so is a singlet saddle, pair's complex or molecule with a partly filled d shell, where ωB97X-D3(BJ) finds that lower. Those states were tested for stability only in that functional, from which the others start. The d⁰ molecules of Cr, Ru and Os were tested too, unless a doubt says otherwise, but are taken as open shells only where all four functionals prefer that by 8 kJ/mol or more, since exact exchange favours it. Other singlet molecules are restricted and untested. r²SCAN has no exact exchange, and usually puts barriers too low. Spin–orbit coupling is left out, but for the levels of free O, OH and halogen atoms, which are from separate first-order PBE0 runs in our DFT code.", "CCSD(T)": "On restricted Hartree–Fock orbitals with a frozen core, in def2-TZVPP, plus MP2's change on going to def2-QZVPP. It isn't extrapolated to a complete basis. Transition metals' outer s and p shells, and the d shells of Ga to Br and In to I, are correlated in these valence bases with no counterpoise correction, which overbinds their saddles and complexes (by up to 26 kJ/mol, or 39%, in a few tests in MP2).", "thermal_terms": "Ideal gases at 1 bar, of rigid rotors with unscaled harmonic vibrations, each in one conformer. The entropy of modes under about 100 cm⁻¹ is damped by Grimme's formula. All the methods share these terms.", "rates": "Transition-state theory from the free reactants over each saddle, with Eckart's tunnelling. That is in series with their meeting, as hard spheres 5 Å across, and with the products' parting, by detailed balance with such a meeting (or for a single product, with its falling apart at kT/h). They're forward rates, in the limit of high pressure, with any complex in a steady state. An error of 10 kJ/mol changes one eightfold at 300 °C. The shared entropies' error can be tenfold too, and isn't in the spread."}, "known_errors": ["Against measurements on small molecules, ωB97M-V missed three of our five marks. Its reaction enthalpies are off by 7 kJ/mol on average (8%) in 27 cases with no transition metal, which passed, and by 20 (24%) in 14 with one, which missed. Its 16 rates of abstraction are off threefold on average, which passed. Its 12 other rates are off twentyfold, and their changes between like cases by 106%, which missed. The worst are its only two of transition metals: Ti(NMe2)4 with NH3 is ten million times too slow, for no known reason, and Fe(CO)4 with H2, which changes spin, 20,000 times too fast. Its 20 activation energies are off by 7 kJ/mol (42%), which missed. In that order CCSD(T), which lacks that Ti case, is off by 6%, 16%, elevenfold, eightfold and 21%. Four more cases have no calculated rate. Nearly all the rates are of silanes and germanes, and none is of Mo, W, Ru, Rh or Ir, nor of an exchange between centres, a silylation, an addition to an oxo or a transfer of O.", "In 47 random cases with a rate, most of them small, a separate search from other random starts gave one over ten times higher in 1 (2%), by 300,000 times, and over ten times lower in 2.", "DFT refines only the potential's lowest saddle for a stage, unless that fails. ", "No site's model was checked against a measurement on a surface. So a small difference between two sites may be chance."], "molecules": {"HfI4": {"spin": "singlet", "reacting_bonds": ["Hf–I 2.64 Å, order 1.26"], "charges_e": ["Hf +0.39"], "dipole_D": 0.0, "symmetry_number": 12}, "Si(CH3)(OSiH3)3": {"spin": "singlet", "reacting_bonds": ["Si–C 1.84 Å, order 1.22"], "charges_e": ["Si +0.57"], "dipole_D": 0.15, "symmetry_number": 3}, "Hf(CH3)I3": {"spin": "singlet", "reacting_bonds": ["Hf–C 2.16 Å, order 1.14"], "charges_e": ["Hf +0.49"], "dipole_D": 1.0, "symmetry_number": 3}, "SiI(OSiH3)3": {"spin": "singlet", "reacting_bonds": ["Si–I 2.43 Å, order 1.07"], "charges_e": ["Si +0.53"], "dipole_D": 0.03, "symmetry_number": 3}}, "reaction_enthalpy_at_298_K_kJ_mol": {"ωB97M-V": 100.0, "PW6B95-D3(BJ)": 109.0, "PBE0-D3(BJ)": 103.9, "r²SCAN-D4": 103.6, "CCSD(T)": 105.5, "range": "9.0 kJ/mol, 9% of their mean size", "signs": "agree"}, "of_which_zero_point_kJ_mol": -6.9, "reaction_entropy_at_298_K_J_mol_K": 35.4, "ωB97M-V_reaction_free_energy_at_1_bar_kJ_mol": {"100 °C": 86.8, "200 °C": 83.1, "300 °C": 79.4, "400 °C": 75.5}, "paths": [{"whole_spin": "singlet", "tries": 200, "path": "The lowest found. A lower one may exist.", "stages": [{"imaginary_mode_cm-1": "150i", "enthalpy_over_the_free_reactants_at_298_K_kJ_mol": {"ωB97M-V": 126.0, "PW6B95-D3(BJ)": 113.9, "PBE0-D3(BJ)": 127.7, "r²SCAN-D4": 150.8, "range": "36.9 kJ/mol, 28% of their mean size", "signs": "agree"}, "of_which_zero_point_kJ_mol": 3.0, "entropy_at_298_K_J_mol_K": -217.8, "parting": ["Hf–I 3.05 Å, order 0.42", "Si–C 2.44 Å, order 0.38"], "forming": ["Hf–C 2.30 Å, order 0.80", "Si–I 2.47 Å, order 0.91"], "other_bonds_between_the_two": ["Hf–H 2.33 Å, order 0.13", "Hf–Si 2.96 Å, order 0.14", "Hf–O 2.25 Å, order 0.35"], "charge_on_the_first_reactants_atoms_e": 0.04, "structure_Å": "Hf 0.00 0.00 0.00; I -2.96 -0.58 0.48; I -0.50 2.60 0.48; I 0.37 -0.83 2.57; I 2.50 0.09 -0.95; C -1.00 -0.19 -2.06; H -0.73 0.89 -2.03; H -2.03 -0.17 -2.45; H -0.34 -0.65 -2.81; Si -1.74 -2.22 -0.91; O -0.15 -2.21 -0.39; Si 0.69 -3.53 0.26; H 0.05 -4.01 1.50; H 2.07 -3.06 0.48; H 0.64 -4.58 -0.79; O -2.25 -3.59 -0.16; Si -3.00 -4.09 1.22; H -2.81 -5.56 1.30; H -2.40 -3.43 2.41; H -4.45 -3.77 1.15; O -2.10 -2.57 -2.45; Si -2.82 -3.93 -3.06; H -2.96 -3.70 -4.52; H -4.16 -4.12 -2.45; H -1.96 -5.12 -2.81"}], "lowest_complexes_found": [{"what": "the reactants' complex", "enthalpy_over_the_free_reactants_at_298_K_kJ_mol": {"ωB97M-V": -39.0, "PW6B95-D3(BJ)": -49.8, "PBE0-D3(BJ)": -32.8, "r²SCAN-D4": -11.9, "range": "37.9 kJ/mol, 114% of their mean size", "signs": "agree"}, "entropy_at_298_K_J_mol_K": -203.0, "parting": ["Hf–I 2.73 Å, order 1.12", "Si–C 1.85 Å, order 1.14"], "forming": ["Hf–C 3.15 Å, order 0.15", "Si–I 3.74 Å, order 0.00"], "other_bonds_between_the_two": ["Hf–O 2.24 Å, order 0.35"], "charge_on_the_first_reactants_atoms_e": -0.1}]}], "rates": {"°C": [100, 200, 300, 400], "log10_rate_constant_cm3_per_molecule_and_s": {"ωB97M-V": [-35.4, -31.4, -28.8, -26.9], "PW6B95-D3(BJ)": [-33.7, -30.1, -27.7, -25.9], "PBE0-D3(BJ)": [-35.6, -31.6, -28.9, -27.0], "r²SCAN-D4": [-38.9, -34.2, -31.0, -28.8], "range": [5.2, 4.1, 3.3, 2.9]}, "ωB97M-V_log10_chance_per_collision": [-25.6, -21.7, -19.1, -17.3], "ωB97M-V_limited_at_300_°C_by": "a saddle", "ωB97M-V_tunnelling_factor_at_the_highest_saddle": [1.0, 1.0, 1.0, 1.0]}, "doubts": ["Some of these results are doubtful; see the notes after them."], "notes_on_the_results": {"doubts": ["The highest saddle is also held by another of the model's groups (Hf–O 2.25 Å, order 0.35). Unless that is a neighbouring group of the site itself, a surface may not offer it, so the saddle may lie too low."]}, "run_times": ["search over shapes, conformers and spins, with the learned potential OrbMol-v2, 4 runs (5 to 20 atoms): 14 to 109 s each on 4 vCPUs (AMD EPYC, Intel Xeon).", "ωB97X-D3(BJ) relaxations and vibrations, and single points in four functionals, in PySCF, 2 runs (5 to 8 atoms): 308 to 455 s each on 8 vCPUs (AMD EPYC).", "ωB97X-D3(BJ) relaxations and vibrations, and single points in four functionals, in PySCF, 2 runs (17 to 20 atoms): 697 to 1,228 s each on 16 vCPUs (AMD EPYC).", "search for a reaction's path, with the learned potential OrbMol-v2, 2 runs (25 atoms): 980 to 1,097 s each on 16 vCPUs (AMD EPYC).", "ωB97X-D3(BJ) saddle search and vibrations, and single points in four functionals, in PySCF (25 atoms): 6,098 s on 32 vCPUs (AMD EPYC).", "ωB97X-D3(BJ) relaxation of a complex, its vibrations, and single points in four functionals, in PySCF (25 atoms): 8,786 s on 32 vCPUs (AMD EPYC).", "CCSD(T) in a triple-zeta basis, and MP2 in that and a quadruple-zeta one, in PySCF, 2 runs (5 to 8 atoms): 1,367 to 1,436 s each on 16 vCPUs (AMD EPYC, Intel Xeon).", "CCSD(T) in a triple-zeta basis, and MP2 in that and a quadruple-zeta one, in PySCF, 2 runs (17 to 20 atoms): 3,298 to 6,911 s each on 32 vCPUs (AMD EPYC)."]}